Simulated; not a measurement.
{"formula": "Zr7Co2Se2", "space_group": "Imm2", "property": "plasma frequency and Fermi velocity", "method": {"name": "r²SCAN", "program": "The DFT code and BoltzTraP2 26.3.1", "known_error": "In our tests on 28 metals, its plasma frequencies missed the measured ones by 13% in the median and were mostly too high, most of all in the magnets Fe and FeSn, at 1.7 and 2.6 times the measured."}, "notes": ["The sums over the Fermi surface are at 300 K, without spin–orbit coupling. The plasma frequency is Drude's, unscreened. All electrons are taken to have one mean free path λ, which isn't calculated. Correlations that make electrons heavier are left out.", "These are the figures of the magnetic order that is given, and can change much with that order."], "caution": "Some of these results are doubtful; see the notes after them.", "structure": {"cell": {"a": 3.509, "b": 14.027, "c": 8.75}, "sites": [["Zr", "2a", 0, 0, 0], ["Zr", "4d", 0, 0.1282, 0.4199], ["Zr", "4d", 0, 0.3175, 0.6251], ["Zr", "4d", 0, 0.3543, 0.2621], ["Co", "4d", 0, 0.2406, 0.9346], ["Se", "2a", 0, 0, 0.67], ["Se", "2b", 0, 0.5, 0.7588]], "relaxed_in": "r²SCAN", "starting_structure": "a guess, made by putting other elements into another crystal's structure, and relaxing or resizing it with learned potentials"}, "values": {"plasma_frequency_eV": 2.15, "rms_fermi_velocity_1e5_m_per_s": 1.97, "resistivity_times_mean_free_path_1e-16_ohm_m2": 23.3, "lowest_plasma_frequency_eV": 1.29, "highest_plasma_frequency_eV": 3.21, "resistivity_times_mean_free_path_along_best_axis_1e-16_ohm_m2": 11.7, "resistivity_times_mean_free_path_along_worst_axis_1e-16_ohm_m2": 52.3}, "ground_state": {"method": "r²SCAN", "program": "dft", "energy_above_hull_meV_per_atom": 9, "magnetic_order": "antiferromagnetic", "kind_of_order_is_decided_in_this_method": false}, "notes_on_the_results": {"notes": ["The plasma frequency is 3.21 eV along a, 1.40 along c and 1.29 along b, with a root mean square of 2.15. On their own k-mesh, these sums have 0.90 states per eV and atom at the Fermi level.", "The resistivity times λ is 11.7 × 10⁻¹⁶ Ω m² along a, 41.1 along c and 52.3 along b, with a harmonic mean of 23.3.", "A check of the slopes at some points suggests that the interpolation makes the plasma frequency about 4% too low.", "The remaining notes are on the crystal's structure and ground state.", "The magnetic order is undecided, since the lowest states are too close to rank with confidence. DFT often gives a metal weak moments that the real one lacks, so this one's may not be real."]}, "run_times": {"this_property": ["r²SCAN single point with band energies, 16 runs (22 atoms, 320 k-points, spin-polarised): from 3.5 min (bands at 55 k-points) to 7.9 min (bands at 400 k-points) on 16 vCPUs (AMD EPYC), summing to 1.8 h.", "BoltzTraP2, band interpolation and Boltzmann transport, 5 runs (22 atoms): from 5 s (24 bands, 55 irreducible k-points) to 58 s (26 bands, 2,795 irreducible k-points) on 4 vCPUs (AMD EPYC), summing to 92 s.", "BoltzTraP2, band interpolation and Boltzmann transport (22 atoms, 26 bands, 8,012 irreducible k-points): 3.6 min on 32 vCPUs (Intel Xeon).", "r²SCAN single point with band energies, 22 runs (22 atoms, 320 k-points, spin-polarised): from 6.1 min (bands at 320 k-points) to 8.1 min (bands at 400 k-points) on 16 vCPUs (AMD EPYC), summing to 2.6 h.", "Together these used 71 vCPU-hours."]}}